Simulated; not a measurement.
{"material": "Pnna GeAsSe(001) on I4₁/a CaMoO₄(001)", "family": "junctions of semiconductors and insulators", "design": {"substrate": "CaMoO4", "film": "GeAsSe", "fit": 1}, "method": "One abrupt interface between two stoichiometric slabs in vacuum, at 0 K, with the film strained to the substrate. Indices are on the axes of each space group's standard setting. Each crystal was relaxed beforehand in r²SCAN+rVV10 in VASP. The learned potential PET-MAD ranked its faces and endings, and with D3 chose the arrangement, and but for magnetic metals and some other magnets set the film's thinning and inner displacements and each slab's far face, which DFT holds as they are. r²SCAN+rVV10 in our DFT code (PAW, 480 eV, dipole correction) relaxed up to 6 Å on each side of the interface, and the same atoms of each slab alone, for up to three pairs of endings. The values are those of the pair with the highest work of separation less the cost of its two cuts, which is the potential's less what the bare slabs gain in DFT. Band edges are those of the unstrained bulk crystals in HSE06, plus any spin–orbit shift from r²SCAN in VASP, lined up by the atoms' potentials in each slab's middle, and followed to the interface along any field there.", "check_against_measurements": {"summary": "The valence offsets were compared with published measurements on 103 pairs, whatever face was measured, and the conduction offsets on 40, many of them derived from measured gaps. They were 0.91 and 0.93 eV off (root mean square). Half of the valence offsets were within 0.38 eV, but 19 missed by over 1 eV, and the worst by 3.9 eV. Sorted afterwards, those with a face that is said to be made neutral by a partly filled plane, or with a warning of a field, did no better than predicting no change, and those with a gap of over 6 eV were about 1.2 eV off. The work and the dipole are unchecked. About a fifth of the library was added after this comparison: most of its magnets, ordered alloys and semimetals, every crystal of over 24 atoms, and those with Pr, Nd or a noble gas.", "properties": {"valence offset": {"bar": "missed, with a mean error in a change of 0.92 eV, against a bar of 0.35 and 1.76 for predicting no change", "least_change_taken_as_resolved": "0.95 eV"}, "conduction offset": {"bar": "missed, with a mean error in a change of 0.70 eV, against a bar of 0.35 and 1.42 for predicting no change", "least_change_taken_as_resolved": "0.95 eV"}}}, "known_limit": "Our DFT code often warns that a k-mesh, which is shifted off Γ, lacks the crystal's symmetry. For 107 bulk crystals with that warning, the HSE06 gaps were within 0.1 eV of VASP's. Its effect on the slabs is untested.", "warnings": ["Nothing tests how far the two crystals would react in time, or whether this interface could be grown. Other faces, endings or oxygen contents can give very different values."], "substrate": {"formula": "CaMoO4", "space_group": "I4_1/a", "lattice_lengths_A": [5.209, 5.209, 11.305], "face": "(001)", "cells_in_the_ending": 1, "outer_planes_before_relaxing": "O₂, CaMo at 1.0 Å, O₂ at 1.9 Å, O₂ at 2.8 Å", "on_the_relaxed_bare_face": "each element's outermost atom lies at a depth of 0.0 Å for O, 1.0 Å for Mo and 1.0 Å for Ca", "hse06_gap_eV": 4.82, "r2scan_rvv10_gap_without_spin_orbit_coupling_eV": 3.75, "spin_orbit_coupling_included": true, "bare_ionisation_energy_eV": 8.49, "bare_electron_affinity_eV": 3.67}, "film": {"formula": "GeAsSe", "space_group": "Pnna", "lattice_lengths_A": [5.091, 10.189, 11.843], "face": "(001)", "cells_in_the_ending": 1, "outer_planes_before_relaxing": "As₂Se₂, Ge₃ at 1.6 Å, Ge at 1.8 Å", "on_the_relaxed_bare_face": "each element's outermost atom lies at a depth of 0.0 Å for Se, 0.3 Å for As and 1.5 Å for Ge", "note": "The lattice lengths are the unstrained crystal's, and the bare levels the strained film's.", "hse06_gap_eV": 2.28, "r2scan_rvv10_gap_without_spin_orbit_coupling_eV": 1.83, "spin_orbit_coupling_included": true, "bare_ionisation_energy_eV": 6.09, "bare_electron_affinity_eV": 3.82}, "fit": "1 cell of GeAsSe(001) on 2 of CaMoO₄(001), with [100] along [100], in 54.3 Å² and 132 atoms; the film is strained by +2.3% and +2.2% in the plane and −2.2% along its normal", "values": {"valence_offset_eV": 2.18, "conduction_offset_eV": -0.36, "work_of_separation_J_per_m2": 0.33, "shortest_distance_across_A": 3.06, "interface_dipole_eV": -0.21, "alignment": "straddling (type I), with the lower conduction edge in GeAsSe and the higher valence edge in GeAsSe"}, "standard_errors": {}, "definitions": {"valence_offset_eV": "The film's valence edge less the substrate's.", "conduction_offset_eV": "The film's conduction edge less the substrate's.", "work_of_separation_J_per_m2": "The energy to part the interface into two relaxed slabs, with the film still strained.", "shortest_distance_across_A": "The shortest distance between an atom of the substrate and one of the film.", "interface_dipole_eV": "How far joining raises the film's levels against the substrate's, from where a common vacuum level puts them."}, "search": ["the learned potential PET-MAD, with D3's dispersion, relaxed 32 placings, and has a work of separation of 0.33 J/m² for this one", "CaMoO₄ ends, before relaxing and in one cell of its face, in O₂, CaMo at 1.0 Å, O₂ at 1.9 Å, O₂ at 2.8 Å", "GeAsSe ends, before relaxing and in one cell of its face, in As₂Se₂, Ge₃ at 1.6 Å, Ge at 1.8 Å"], "other_endings": [], "bonding": "shortest distance across 3.06 Å (As–O, the film's atom first); contacts within 1.17 times their covalent radii and 0.7 Å of both atoms' shortest: Se–Ca 3.7 per nm² at 3.40 Å", "structure": {"cell_A": [[5.209, 0.0, 0.0], [0.0, 10.418, 0.0], [0.0, 0.0, 56.0]], "symbols": "O O Ca Mo O O O O Ca Mo O O O O Ca Mo O O O O Ca Mo O O O O Ca Mo O O O O Ca Mo O O O O Ca Mo O O O O Ca Mo O O O O Ca Mo O O O O Ca Mo O O O O Ca Mo O O O O Ca Mo O O O O Ca Mo O O O O Ca Mo O O Se Se As As Ge Ge Ge Ge As As Se Se Se Se As As Ge Ge Ge Ge As As Se Se Se Se As As Ge Ge Ge Ge As As Se Se Se Se As As Ge Ge Ge Ge As As Se Se", "substrate_atoms": 84, "positions_from_the_learned_potential_A": [[0.88, 4.06, 7.13], [4.33, 1.16, 7.14], [2.6, 2.6, 8.16], [5.21, 0.0, 8.11], [3.92, 4.32, 9.01], [1.28, 0.89, 9.01], [1.26, 3.45, 9.95], [3.96, 1.76, 9.95], [2.6, 0.0, 10.89], [5.21, 2.6, 10.89], [4.41, 3.85, 11.86], [0.8, 1.36, 11.86], [3.4, 1.34, 12.77], [1.81, 3.87, 12.77], [0.0, 0.0, 13.74], [2.6, 2.6, 13.74], [1.34, 1.81, 14.71], [3.87, 3.4, 14.71], [3.87, 0.8, 15.6], [1.34, 4.41, 15.6], [0.0, 2.6, 16.57], [2.6, 0.0, 16.57], [1.81, 1.26, 17.53], [3.4, 3.95, 17.53], [0.8, 3.95, 18.42], [4.41, 1.26, 18.42], [2.6, 2.6, 19.39], [0.0, 0.0, 19.39], [3.95, 4.41, 20.36], [1.26, 0.8, 20.36], [1.25, 3.41, 21.28], [3.96, 1.8, 21.28], [2.6, 0.01, 22.23], [5.21, 2.61, 22.24], [4.37, 3.86, 23.19], [0.84, 1.35, 23.19], [3.49, 1.33, 24.13], [1.72, 3.89, 24.13], [0.0, 0.01, 24.98], [2.6, 2.61, 25.03], [1.45, 1.72, 26.01], [3.76, 3.49, 26.01], [0.88, 9.27, 7.13], [4.33, 6.37, 7.14], [2.6, 7.81, 8.16], [5.21, 5.21, 8.11], [3.92, 9.53, 9.01], [1.28, 6.1, 9.01], [1.26, 8.66, 9.95], [3.96, 6.97, 9.95], [2.6, 5.21, 10.89], [5.21, 7.81, 10.89], [4.41, 9.06, 11.86], [0.8, 6.57, 11.86], [3.4, 6.55, 12.77], [1.81, 9.08, 12.77], [0.0, 5.21, 13.74], [2.6, 7.81, 13.74], [1.34, 7.01, 14.71], [3.87, 8.61, 14.71], [3.87, 6.01, 15.6], [1.34, 9.62, 15.6], [0.0, 7.81, 16.57], [2.6, 5.21, 16.57], [1.81, 6.47, 17.53], [3.4, 9.16, 17.53], [0.8, 9.16, 18.42], [4.41, 6.47, 18.42], [2.6, 7.81, 19.39], [0.0, 5.21, 19.39], [3.95, 9.62, 20.36], [1.26, 6.01, 20.36], [1.24, 8.62, 21.28], [3.97, 7.01, 21.28], [2.6, 5.2, 22.23], [5.21, 7.82, 22.24], [4.35, 9.06, 23.2], [0.86, 6.58, 23.2], [3.5, 6.52, 24.09], [1.71, 9.11, 24.09], [5.2, 5.19, 24.98], [2.6, 7.82, 24.96], [1.46, 6.95, 25.97], [3.75, 8.68, 25.98], [3.52, 4.22, 48.87], [1.66, 1.0, 48.86], [4.32, 8.69, 48.58], [0.85, 6.95, 48.57], [2.59, 2.61, 47.4], [0.25, 10.41, 47.21], [4.92, 5.21, 47.2], [2.59, 7.82, 47.0], [4.33, 1.72, 45.83], [0.85, 3.49, 45.83], [3.48, 6.17, 45.55], [1.69, 9.46, 45.55], [4.27, 9.42, 43.01], [0.91, 6.23, 43.02], [3.46, 3.51, 42.79], [1.73, 1.72, 42.79], [5.2, 7.83, 41.53], [2.34, 5.23, 41.39], [2.85, 0.01, 41.38], [5.2, 2.62, 41.23], [3.45, 6.93, 39.97], [1.73, 8.73, 39.96], [4.28, 1.02, 39.74], [0.92, 4.22, 39.75], [3.54, 4.22, 37.22], [1.68, 1.03, 37.22], [4.34, 8.72, 37.01], [0.86, 6.94, 37.01], [2.6, 2.63, 35.74], [0.25, 0.02, 35.6], [4.96, 5.22, 35.59], [2.6, 7.84, 35.44], [4.34, 1.73, 34.18], [0.87, 3.52, 34.17], [3.52, 6.23, 33.96], [1.67, 9.44, 33.96], [4.3, 9.46, 31.45], [0.9, 6.19, 31.44], [3.48, 3.49, 31.09], [1.73, 1.75, 31.09], [5.21, 7.83, 29.98], [2.34, 5.25, 29.78], [2.87, 10.4, 29.78], [5.21, 2.62, 29.5], [3.48, 6.95, 28.41], [1.73, 8.71, 28.41], [4.32, 0.92, 28.12], [0.89, 4.31, 28.11]], "relaxed_positions_A": [[0.88, 4.06, 7.13], [4.33, 1.16, 7.14], [2.6, 2.6, 8.16], [5.21, 0.0, 8.11], [3.92, 4.32, 9.01], [1.28, 0.89, 9.01], [1.26, 3.45, 9.95], [3.96, 1.76, 9.95], [2.6, 0.0, 10.89], [5.21, 2.6, 10.89], [4.41, 3.85, 11.86], [0.8, 1.36, 11.86], [3.4, 1.34, 12.77], [1.81, 3.87, 12.77], [0.0, 0.0, 13.74], [2.6, 2.6, 13.74], [1.34, 1.81, 14.71], [3.87, 3.4, 14.71], [3.87, 0.8, 15.6], [1.34, 4.41, 15.6], [0.0, 2.6, 16.57], [2.6, 0.0, 16.57], [1.81, 1.26, 17.53], [3.4, 3.95, 17.53], [0.8, 3.95, 18.42], [4.41, 1.26, 18.42], [2.6, 2.6, 19.39], [0.0, 0.0, 19.39], [3.95, 4.41, 20.36], [1.26, 0.8, 20.36], [1.25, 3.41, 21.26], [3.96, 1.8, 21.26], [2.61, 0.01, 22.22], [5.21, 2.61, 22.24], [4.36, 3.86, 23.18], [0.85, 1.35, 23.18], [3.5, 1.33, 24.09], [1.71, 3.88, 24.09], [0.0, 0.01, 24.98], [2.6, 2.61, 25.0], [1.45, 1.72, 25.97], [3.76, 3.49, 25.97], [0.88, 9.27, 7.13], [4.33, 6.37, 7.14], [2.6, 7.81, 8.16], [5.21, 5.21, 8.11], [3.92, 9.53, 9.01], [1.28, 6.1, 9.01], [1.26, 8.66, 9.95], [3.96, 6.97, 9.95], [2.6, 5.21, 10.89], [5.21, 7.81, 10.89], [4.41, 9.06, 11.86], [0.8, 6.57, 11.86], [3.4, 6.55, 12.77], [1.81, 9.08, 12.77], [0.0, 5.21, 13.74], [2.6, 7.81, 13.74], [1.34, 7.01, 14.71], [3.87, 8.61, 14.71], [3.87, 6.01, 15.6], [1.34, 9.62, 15.6], [0.0, 7.81, 16.57], [2.6, 5.21, 16.57], [1.81, 6.47, 17.53], [3.4, 9.16, 17.53], [0.8, 9.16, 18.42], [4.41, 6.47, 18.42], [2.6, 7.81, 19.39], [0.0, 5.21, 19.39], [3.95, 9.62, 20.36], [1.26, 6.01, 20.36], [1.24, 8.62, 21.25], [3.97, 7.01, 21.26], [2.6, 5.2, 22.22], [5.21, 7.81, 22.23], [4.34, 9.06, 23.18], [0.87, 6.57, 23.18], [3.51, 6.52, 24.05], [1.7, 9.11, 24.05], [5.21, 5.2, 24.98], [2.6, 7.82, 24.92], [1.46, 6.95, 25.93], [3.75, 8.68, 25.93], [3.52, 4.21, 48.87], [1.67, 0.99, 48.87], [4.33, 8.68, 48.58], [0.85, 6.94, 48.58], [2.59, 2.6, 47.41], [0.26, 10.41, 47.22], [4.92, 5.21, 47.21], [2.59, 7.81, 47.0], [4.33, 1.72, 45.84], [0.86, 3.48, 45.84], [3.49, 6.17, 45.56], [1.7, 9.46, 45.56], [4.28, 9.42, 43.02], [0.92, 6.23, 43.02], [3.47, 3.51, 42.8], [1.74, 1.72, 42.8], [5.2, 7.82, 41.53], [2.35, 5.22, 41.4], [2.85, 0.0, 41.38], [5.21, 2.62, 41.24], [3.46, 6.93, 39.97], [1.73, 8.72, 39.97], [4.29, 1.01, 39.75], [0.93, 4.21, 39.75], [3.54, 4.22, 37.23], [1.68, 1.02, 37.23], [4.34, 8.72, 37.01], [0.87, 6.93, 37.02], [2.61, 2.62, 35.75], [0.25, 0.02, 35.6], [4.97, 5.22, 35.6], [2.6, 7.83, 35.45], [4.35, 1.72, 34.19], [0.87, 3.51, 34.18], [3.53, 6.23, 33.97], [1.68, 9.43, 33.97], [4.31, 9.48, 31.46], [0.9, 6.17, 31.46], [3.48, 3.48, 31.11], [1.72, 1.75, 31.11], [5.21, 7.82, 30.02], [2.35, 5.25, 29.8], [2.86, 10.4, 29.8], [5.21, 2.61, 29.51], [3.48, 6.95, 28.44], [1.72, 8.7, 28.44], [4.31, 0.91, 28.13], [0.9, 4.32, 28.13]], "largest_force_eV_per_A": 0.065}, "run_times": ["structure search with the learned potential PET-MAD and D3 (132 atoms): 332 s on 16 vCPUs (AMD EPYC).", "r²SCAN+rVV10 potentials and edges of a bulk crystal in our DFT code, 2 runs (12 to 24 atoms): 6 to 32 s each on 16 vCPUs (AMD EPYC, Intel Xeon).", "HSE06 band edges of a bulk crystal in our DFT code (12 atoms): 10 s on 16 vCPUs (AMD EPYC).", "HSE06 band edges of a bulk crystal in our DFT code (24 atoms): 33 s on 60 vCPUs (Intel Xeon).", "r²SCAN+rVV10 relaxation of a slab in our DFT code, 3 runs (48 to 132 atoms): 29 to 434 s each on 16 vCPUs (AMD EPYC, Intel Xeon).", "r²SCAN+rVV10 single point of a slab in our DFT code, 3 runs (48 to 132 atoms): 20 to 170 s each on 16 vCPUs (AMD EPYC, Intel Xeon)."]}